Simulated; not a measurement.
{"reaction": "RhH(CO)4 + CH3 → Rh(CO)4 + CH4", "what": "Abstraction in the gas: CH3 takes H from Rh.", "about": "One reaction of two uncharged molecules in the gas. The first is a precursor for atomic layer or chemical vapour deposition, a fragment of one or the product of its earlier exchanges, and the other a co-reactant, etchant, by-product or radical that it may meet. Such reactions run where doses overlap, and are only analogues of those on a surface. The reaction was listed by rule, so the same pair may react faster in another way, and its molecules may never have been made. Each is taken as a monomer, though some, such as BH3 and many of Al's, dimerise. Formulas show which atoms are joined, and no multiple bonds.", "method": {"program": "PySCF 2.15.1, in Gaussian basis sets with density fitting. Elements beyond Kr have scalar-relativistic core potentials, and lighter ones no relativity.", "search": "The learned potential OrbMol-v2 searched each molecule's shapes, conformers and spins. It sought the path from random guesses with the bonds half made, and by drawing the free molecules together, and followed each saddle down on both sides. Isomers of one complex are taken to interconvert freely.", "structures": "The lowest few forms of each molecule and the lowest path's saddles were relaxed in ωB97X-D3(BJ), in def2-TZVP with def2-SVP on C and H. So were that path's intermediates, and the reactants' complex and the deepest one where the potential binds them by over 34 kJ/mol, in one whole spin. That functional also gave the harmonic vibrations (by finite differences), the dipoles, the Mayer bond orders and the Hirshfeld charges, whose free atoms are spherical, spin-restricted Hartree–Fock ones.", "energies": "Single points on those structures in def2-TZVPD, with no counterpoise correction. ωB97M-V is the main method, and each molecule has the spin that is lowest in it. Open shells are unrestricted, and so is a singlet saddle, pair's complex or molecule with a partly filled d shell, where ωB97X-D3(BJ) finds that lower. Those states were tested for stability only in that functional, from which the others start. The d⁰ molecules of Cr, Ru and Os were tested too, unless a doubt says otherwise, but are taken as open shells only where all four functionals prefer that by 8 kJ/mol or more, since exact exchange favours it. Other singlet molecules are restricted and untested. r²SCAN has no exact exchange, and usually puts barriers too low. Spin–orbit coupling is left out, but for the levels of free O, OH and halogen atoms, which are from separate first-order PBE0 runs in our DFT code.", "CCSD(T)": "On restricted Hartree–Fock orbitals with a frozen core, in def2-TZVPP, plus MP2's change on going to def2-QZVPP. It isn't extrapolated to a complete basis. Transition metals' outer s and p shells, and the d shells of Ga to Br and In to I, are correlated in these valence bases with no counterpoise correction, which overbinds their saddles and complexes (by up to 26 kJ/mol, or 39%, in a few tests in MP2).", "thermal_terms": "Ideal gases at 1 bar, of rigid rotors with unscaled harmonic vibrations, each in one conformer. The entropy of modes under about 100 cm⁻¹ is damped by Grimme's formula. All the methods share these terms.", "rates": "Transition-state theory from the free reactants over each saddle, with Eckart's tunnelling. That is in series with their meeting, as hard spheres 5 Å across, and with the products' parting, by detailed balance with such a meeting (or for a single product, with its falling apart at kT/h). They're forward rates, in the limit of high pressure, with any complex in a steady state. An error of 10 kJ/mol changes one eightfold at 300 °C. The shared entropies' error can be tenfold too, and isn't in the spread."}, "known_errors": ["Against measurements on small molecules, ωB97M-V missed three of our five marks. Its reaction enthalpies are off by 7 kJ/mol on average (8%) in 27 cases with no transition metal, which passed, and by 20 (24%) in 14 with one, which missed. Its 16 rates of abstraction are off threefold on average, which passed. Its 12 other rates are off twentyfold, and their changes between like cases by 106%, which missed. The worst are its only two of transition metals: Ti(NMe2)4 with NH3 is ten million times too slow, for no known reason, and Fe(CO)4 with H2, which changes spin, 20,000 times too fast. Its 20 activation energies are off by 7 kJ/mol (42%), which missed. In that order CCSD(T), which lacks that Ti case, is off by 6%, 16%, elevenfold, eightfold and 21%. Four more cases have no calculated rate. Nearly all the rates are of silanes and germanes, and none is of Mo, W, Ru, Rh or Ir, nor of an exchange between centres, a silylation, an addition to an oxo or a transfer of O.", "In 47 random cases with a rate, most of them small, a separate search from other random starts gave one over ten times higher in 1 (2%), by 300,000 times, and over ten times lower in 2.", "DFT refines only the potential's lowest saddle for a stage, unless that fails. "], "molecules": {"RhH(CO)4": {"spin": "singlet", "reacting_bonds": ["Rh–H 1.58 Å, order 0.78"], "charges_e": ["Rh +0.16"], "dipole_D": 0.74, "symmetry_number": 3}, "CH3": {"spin": "doublet", "dipole_D": 0.0, "symmetry_number": 6}, "Rh(CO)4": {"spin": "doublet", "charges_e": ["Rh +0.12"], "dipole_D": 0.0, "symmetry_number": 4}, "CH4": {"spin": "singlet", "reacting_bonds": ["C–H 1.10 Å, order 1.00"], "dipole_D": 0.0, "symmetry_number": 12}}, "reaction_enthalpy_at_298_K_kJ_mol": {"ωB97M-V": -150.7, "PW6B95-D3(BJ)": -166.4, "PBE0-D3(BJ)": -155.5, "r²SCAN-D4": -141.4, "CCSD(T)": -143.6, "range": "25.0 kJ/mol, 16% of their mean size", "signs": "agree"}, "of_which_zero_point_kJ_mol": 15.7, "reaction_entropy_at_298_K_J_mol_K": -3.3, "ωB97M-V_reaction_free_energy_at_1_bar_kJ_mol": {"100 °C": -149.2, "200 °C": -148.4, "300 °C": -147.2, "400 °C": -145.9}, "paths": [{"whole_spin": "doublet", "tries": 264, "path": "The lowest found. A lower one may exist.", "stages": [{"saddle_between": "the reactants' complex and the products' complex, by descents in DFT", "imaginary_mode_cm-1": "123i", "enthalpy_over_the_free_reactants_at_298_K_kJ_mol": {"ωB97M-V": 0.9, "PW6B95-D3(BJ)": -3.4, "PBE0-D3(BJ)": -6.3, "r²SCAN-D4": -6.8, "range": "7.7 kJ/mol, of values near zero", "signs": "too near zero to tell"}, "of_which_zero_point_kJ_mol": 3.6, "entropy_at_298_K_J_mol_K": -115.7, "parting": ["Rh–H 1.59 Å, order 0.70"], "forming": ["C–H 2.06 Å, order 0.14"], "charge_on_the_first_reactants_atoms_e": -0.03, "spin_on_them": 0.14, "structure_Å": "Rh 0.00 0.00 0.00; C -1.79 -0.41 -0.68; O -2.85 -0.64 -1.01; C 1.01 -0.33 -1.68; O 1.58 -0.52 -2.64; C 0.89 -1.34 1.12; O 1.36 -2.09 1.82; C 0.49 1.88 0.25; O 0.74 2.97 0.45; H -0.81 0.26 1.35; C -1.87 0.61 3.08; H -1.02 1.03 3.63; H -2.15 -0.43 3.24; H -2.59 1.29 2.62"}], "lowest_complexes_found": [{"what": "the reactants' complex", "enthalpy_over_the_free_reactants_at_298_K_kJ_mol": {"ωB97M-V": 0.5, "PW6B95-D3(BJ)": -0.3, "PBE0-D3(BJ)": -1.1, "r²SCAN-D4": -0.9, "range": "1.6 kJ/mol, of values near zero", "signs": "too near zero to tell"}, "entropy_at_298_K_J_mol_K": -78.1, "parting": ["Rh–H 1.58 Å, order 0.77"], "forming": ["C–H 2.72 Å, order 0.00"], "charge_on_the_first_reactants_atoms_e": -0.01, "spin_on_them": 0.04}]}], "rates": {"°C": [100, 200, 300, 400], "log10_rate_constant_cm3_per_molecule_and_s": {"ωB97M-V": [-12.7, -12.6, -12.5, -12.5], "PW6B95-D3(BJ)": [-12.1, -12.2, -12.2, -12.1], "PBE0-D3(BJ)": [-11.7, -11.8, -11.9, -11.9], "r²SCAN-D4": [-11.6, -11.8, -11.8, -11.9], "range": [1.1, 0.8, 0.7, 0.6]}, "ωB97M-V_log10_chance_per_collision": [-3.5, -3.4, -3.4, -3.4], "ωB97M-V_limited_at_300_°C_by": "a saddle", "ωB97M-V_tunnelling_factor_at_the_highest_saddle": [1.0, 1.0, 1.0, 1.0]}, "doubts": ["Some of these results are doubtful; see the notes after them."], "notes_on_the_results": {"doubts": ["Its highest saddle lies below the free reactants in electronic energy, where transition-state theory overstates the rate. No barrier was sought on the way into the complex before it."]}, "run_times": ["search over shapes, conformers and spins, with the learned potential OrbMol-v2, 4 runs (4 to 10 atoms): 9 to 42 s each on 4 vCPUs (AMD EPYC, Intel Xeon).", "ωB97X-D3(BJ) relaxations and vibrations, and single points in four functionals, in PySCF, 2 runs (9 to 10 atoms): 623 to 770 s each on 8 vCPUs (AMD EPYC).", "ωB97X-D3(BJ) relaxations and vibrations, and single points in four functionals, in PySCF, 2 runs (4 to 5 atoms): 15 to 17 s each on 4 vCPUs (AMD EPYC).", "search for a reaction's path, with the learned potential OrbMol-v2, 2 runs (14 atoms): 363 to 419 s each on 16 vCPUs (AMD EPYC, Intel Xeon).", "ωB97X-D3(BJ) saddle search and vibrations, and single points in four functionals, in PySCF (14 atoms): 3,584 s on 8 vCPUs (AMD EPYC).", "ωB97X-D3(BJ) relaxation of a complex, its vibrations, and single points in four functionals, in PySCF (14 atoms): 1,635 s on 8 vCPUs (AMD EPYC).", "CCSD(T) in a triple-zeta basis, and MP2 in that and a quadruple-zeta one, in PySCF (10 atoms): 1,965 s on 16 vCPUs (AMD EPYC).", "CCSD(T) in a triple-zeta basis, and MP2 in that and a quadruple-zeta one, in PySCF, 2 runs (4 to 5 atoms): 7 to 11 s each on 4 vCPUs (AMD EPYC).", "CCSD(T) in a triple-zeta basis, and MP2 in that and a quadruple-zeta one, in PySCF (9 atoms): 8,027 s on 32 vCPUs (AMD EPYC)."]}